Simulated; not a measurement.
{"formula": "FrZnCmTe3", "space_group": "Cmcm", "property": "effective masses", "method": {"name": "r²SCAN+rVV10 without spin–orbit coupling or phonons, as the bare bands' conductivity masses, averaged over each edge's carriers at 300 K", "program": "The DFT code and BoltzTraP2 26.3.1", "known_error": "We have no test on magnets or on f bands, whose masses depend strongly on the functional."}, "notes": ["A carrier's mass is the harmonic mean over directions.", "The distance to the next band is the least at one k-point, among the states within 0.1 eV of the edge.", "The moments are held in their order, which a real crystal may have lost at 300 K. Another order, even of nearly the same energy, can halve or double a heavy mass.", "In reality an actinide's 5f bands are much changed by spin–orbit coupling and by correlation, which are left out, so the figures for any edge that is made of them are only a rough guide.", "The remaining notes are on the crystal's structure and ground state.", "Nearly all the compounds of Cm and Fr from which the hull is built are copies of like elements' compounds, so a missing competing phase is likelier than usual.", "The gap in r²SCAN+rVV10 is typically 20 to 30% too narrow, by our tests.", "With spin–orbit coupling a gap in r²SCAN+rVV10 is usually too narrow, so it needn't be nearer the real one than the gap without.", "r²SCAN+rVV10 can choose the wrong magnetic order, or give one to a crystal that really has none."], "caution": "The crystal's structure or ground state is in some doubt; see the notes after the results.", "values": {"electron_mass_mₑ": 0.67, "electron_masses_by_direction_mₑ": {"along a": 0.32, "along c": 0.92, "along b": 3.7}, "electron_density_of_states_mass_mₑ": 0.77, "effective_density_of_conduction_states_at_300_K_per_cm3": 1.7e+19, "distance_to_the_next_conduction_band_of_its_spin_eV": 0.05, "hole_mass_mₑ": 0.59, "hole_masses_by_direction_mₑ": {"along a": 0.23, "along c": 2.5, "along b": 3.3}, "hole_density_of_states_mass_mₑ": 1.1, "effective_density_of_valence_states_at_300_K_per_cm3": 2.8e+19, "distance_to_the_next_valence_band_of_its_spin_eV": 0.0}, "structure": {"cell": {"a": 4.439, "b": 17.046, "c": 11.816}, "sites": [["Fr", "4c", 0, 0.2579, 0.25], ["Zn", "4c", 0, 0.5408, 0.25], ["Cm", "4a", 0, 0, 0], ["Te", "4c", 0, 0.9443, 0.25], ["Te", "8f", 0, 0.3775, 0.5602]], "relaxed_in": "r²SCAN+rVV10", "starting_structure": "a guess, made by putting other elements into another crystal's structure, with its cell estimated from like compounds, by learned potentials and a fit to DFT's volumes"}, "ground_state": {"method": "r²SCAN+rVV10", "program": "dft", "energy_above_hull_meV_per_atom": 0, "magnetic_order": "antiferromagnetic"}, "notes_on_the_results": {"notes": ["The magnetic cell is twice as large as the crystal's primitive cell. That folds the bands, so the next band can be the same one, brought from another wavevector.", "The remaining notes are on the crystal's structure and ground state.", "The ground state's band edges weren't searched for again with spin–orbit coupling, so its gap with that may be too wide."]}, "run_times": {"this_property": ["r²SCAN+rVV10 single point with band energies, 6 runs (24 atoms, 72 k-points, spin-polarised): from 2.9 min (bands at 24 k-points) to 17 min (bands at 320 k-points) on 16 vCPUs (Intel Xeon), summing to 74 min.", "BoltzTraP2, band interpolation and Boltzmann transport (24 atoms, 36 bands, 676 irreducible k-points): 16 s on 4 vCPUs (AMD EPYC).", "Together these used 20 vCPU-hours."]}}